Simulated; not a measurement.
{"material": "Fm-3m K₂Pt(111) on Pnma MoO₃(100)", "family": "junctions of semiconductors and insulators", "design": {"substrate": "MoO3", "film": "K2Pt", "fit": 1}, "method": "One abrupt interface between two stoichiometric slabs in vacuum, at 0 K, with the film strained to the substrate. Indices are on the axes of each space group's standard setting. Each crystal was relaxed beforehand in r²SCAN+rVV10 in VASP. The learned potential PET-MAD ranked its faces and endings, and with D3 chose the arrangement, and but for magnetic metals and some other magnets set the film's thinning and inner displacements and each slab's far face, which DFT holds as they are. r²SCAN+rVV10 in our DFT code (PAW, 480 eV, dipole correction) relaxed up to 6 Å on each side of the interface, and the same atoms of each slab alone, for up to three pairs of endings. The values are those of the pair with the highest work of separation less the cost of its two cuts, which is the potential's less what the bare slabs gain in DFT. Band edges are those of the unstrained bulk crystals in HSE06, plus any spin–orbit shift from r²SCAN in VASP, lined up by the atoms' potentials in each slab's middle, and followed to the interface along any field there.", "check_against_measurements": {"summary": "The valence offsets were compared with published measurements on 103 pairs, whatever face was measured, and the conduction offsets on 40, many of them derived from measured gaps. They were 0.91 and 0.93 eV off (root mean square). Half of the valence offsets were within 0.38 eV, but 19 missed by over 1 eV, and the worst by 3.9 eV. Sorted afterwards, those with a face that is said to be made neutral by a partly filled plane, or with a warning of a field, did no better than predicting no change, and those with a gap of over 6 eV were about 1.2 eV off. The work and the dipole are unchecked. About a fifth of the library was added after this comparison: most of its magnets, ordered alloys and semimetals, every crystal of over 24 atoms, and those with Pr, Nd or a noble gas.", "properties": {"valence offset": {"bar": "missed, with a mean error in a change of 0.92 eV, against a bar of 0.35 and 1.76 for predicting no change", "least_change_taken_as_resolved": "0.95 eV"}, "conduction offset": {"bar": "missed, with a mean error in a change of 0.70 eV, against a bar of 0.35 and 1.42 for predicting no change", "least_change_taken_as_resolved": "0.95 eV"}}}, "known_limit": "Our DFT code often warns that a k-mesh, which is shifted off Γ, lacks the crystal's symmetry. For 107 bulk crystals with that warning, the HSE06 gaps were within 0.1 eV of VASP's. Its effect on the slabs is untested.", "warnings": ["Nothing tests how far the two crystals would react in time, or whether this interface could be grown. Other faces, endings or oxygen contents can give very different values."], "caution": "Some of these results are doubtful; see the notes after them.", "substrate": {"formula": "MoO3", "space_group": "Pnma", "lattice_lengths_A": [13.616, 3.687, 3.901], "face": "(100)", "cells_in_the_ending": 1, "outer_planes_before_relaxing": "O, MoO at 1.8 Å, O at 2.2 Å", "on_the_relaxed_bare_face": "each element's outermost atom lies at a depth of 0.0 Å for O and 1.7 Å for Mo", "hse06_gap_eV": 3.2, "r2scan_rvv10_gap_without_spin_orbit_coupling_eV": 2.25, "spin_orbit_coupling_included": true, "bare_ionisation_energy_eV": 9.53, "bare_electron_affinity_eV": 6.33}, "film": {"formula": "K2Pt", "space_group": "Fm-3m", "lattice_lengths_A": [7.495, 7.495, 7.495], "face": "(111)", "cells_in_the_ending": 1, "outer_planes_before_relaxing": "K, Pt at 1.1 Å, K at 2.2 Å", "on_the_relaxed_bare_face": "each element's outermost atom lies at a depth of 0.0 Å for K and 1.1 Å for Pt", "note": "The lattice lengths are the unstrained crystal's, and the bare levels the strained film's.", "hse06_gap_eV": 1.82, "r2scan_rvv10_gap_without_spin_orbit_coupling_eV": 1.55, "spin_orbit_coupling_included": true, "bare_ionisation_energy_eV": 2.98, "bare_electron_affinity_eV": 1.15}, "fit": "3 cells of K₂Pt(111) on 5 of MoO₃(100), with [10-1] along [011], in 71.9 Å² and 174 atoms; the film is strained by +2.7% and −4.1% in the plane and +0.9% along its normal", "values": {"valence_offset_eV": 2.27, "conduction_offset_eV": 0.9, "work_of_separation_J_per_m2": 1.64, "shortest_distance_across_A": 2.02, "interface_dipole_eV": -4.28, "alignment": "staggered (type II), with the lower conduction edge in MoO₃ and the higher valence edge in K₂Pt"}, "standard_errors": {}, "definitions": {"valence_offset_eV": "The film's valence edge less the substrate's.", "conduction_offset_eV": "The film's conduction edge less the substrate's.", "work_of_separation_J_per_m2": "The energy to part the interface into two relaxed slabs, with the film still strained.", "shortest_distance_across_A": "The shortest distance between an atom of the substrate and one of the film.", "interface_dipole_eV": "How far joining raises the film's levels against the substrate's, from where a common vacuum level puts them."}, "search": ["the learned potential PET-MAD, with D3's dispersion, relaxed 32 placings, and has a work of separation of 1.34 J/m² for this one", "MoO₃ ends, before relaxing and in one cell of its face, in O, MoO at 1.8 Å, O at 2.2 Å", "K₂Pt ends, before relaxing and in one cell of its face, in K, Pt at 1.1 Å, K at 2.2 Å"], "other_endings": [], "bonding": "shortest distance across 2.02 Å (Pt–O, the film's atom first); contacts within 1.17 times their covalent radii and 0.7 Å of both atoms' shortest: Pt–O 1.4 per nm² at 2.02 Å, K–O 29.2 per nm² at 2.66–3.03 Å, K–Mo 4.2 per nm² at 3.38–3.40 Å", "structure": {"cell_A": [[3.687, 3.901, 0.0], [-11.061, 7.803, 0.0], [0.0, 0.0, 60.48]], "symbols": "O Mo O O O O Mo O O Mo O O O O Mo O O Mo O O O O Mo O O Mo O O O O Mo O O Mo O O O O Mo O O Mo O O O O Mo O O Mo O O O O Mo O O Mo O O O O Mo O O Mo O O O O Mo O O Mo O O O O Mo O O Mo O O O O Mo O O Mo O O O O Mo O O Mo O O O O Mo O O Mo O O O O Mo O O Mo O O O O Mo O K Pt K K Pt K K Pt K K Pt K K Pt K K Pt K K Pt K K Pt K K Pt K K Pt K K Pt K K Pt K K Pt K K Pt K K Pt K K Pt K K Pt K K Pt K", "substrate_atoms": 120, "positions_from_the_learned_potential_A": [[-6.45, 7.92, 7.41], [-6.45, 8.09, 9.07], [-6.46, 9.82, 9.28], [-4.61, 7.79, 9.61], [-10.14, 7.8, 11.44], [-4.61, 9.68, 11.74], [-8.3, 7.51, 11.97], [-8.3, 7.67, 13.64], [-6.45, 9.62, 14.23], [-6.45, 9.45, 15.9], [-10.14, 7.72, 16.12], [-4.61, 9.75, 16.43], [-6.45, 9.75, 18.25], [-4.61, 7.89, 18.56], [-8.3, 6.15, 18.78], [-8.3, 5.99, 20.44], [-6.45, 7.94, 21.04], [-6.46, 8.08, 22.69], [-6.46, 9.82, 22.96], [-4.62, 7.81, 23.31], [-10.15, 7.78, 25.13], [-4.64, 9.67, 25.42], [-8.3, 7.55, 25.58], [-8.36, 7.62, 27.31], [-2.77, 4.01, 7.41], [-2.77, 4.18, 9.07], [-2.77, 5.92, 9.28], [-0.93, 3.89, 9.61], [-2.77, 7.8, 11.44], [-0.93, 5.78, 11.74], [-4.61, 3.61, 11.97], [-4.61, 3.77, 13.64], [-2.77, 5.72, 14.23], [-2.77, 5.55, 15.9], [-2.77, 7.72, 16.12], [-0.92, 5.85, 16.43], [-2.77, 5.85, 18.25], [-0.92, 3.98, 18.56], [-0.92, 6.15, 18.78], [-0.92, 5.99, 20.44], [-2.77, 4.04, 21.04], [-2.75, 4.19, 22.69], [-2.74, 5.94, 22.93], [-0.91, 3.91, 23.32], [-2.74, 7.84, 25.03], [-0.93, 5.82, 25.39], [-4.6, 3.68, 25.49], [-4.76, 3.9, 27.21], [-2.77, 7.92, 7.41], [-2.77, 8.09, 9.07], [-6.46, 5.92, 9.28], [-4.61, 3.89, 9.61], [-6.46, 7.8, 11.44], [-4.61, 5.78, 11.74], [-4.61, 7.51, 11.97], [-4.61, 7.67, 13.64], [-6.45, 5.72, 14.23], [-6.45, 5.55, 15.9], [-6.45, 7.72, 16.12], [-4.61, 5.85, 16.43], [-6.45, 5.85, 18.25], [-4.61, 3.98, 18.56], [-4.61, 6.15, 18.78], [-4.61, 5.99, 20.44], [-2.77, 7.94, 21.04], [-2.77, 8.09, 22.69], [-6.46, 5.93, 22.94], [-4.58, 3.94, 23.31], [-6.44, 7.75, 25.21], [-4.52, 5.82, 25.42], [-4.57, 7.59, 25.56], [-4.44, 7.74, 27.31], [-10.14, 7.92, 7.41], [-10.14, 8.09, 9.07], [0.92, 2.02, 9.28], [-8.3, 7.79, 9.61], [0.92, 3.9, 11.44], [-8.3, 9.68, 11.74], [2.76, 3.61, 11.97], [2.77, 3.77, 13.64], [0.92, 1.82, 14.23], [0.92, 1.65, 15.9], [0.92, 3.82, 16.12], [-8.3, 9.75, 16.43], [0.92, 1.95, 18.25], [-8.3, 7.89, 18.56], [-8.3, 10.05, 18.78], [-8.3, 9.89, 20.44], [-10.14, 7.94, 21.04], [-10.13, 8.08, 22.69], [0.93, 2.02, 22.94], [-8.29, 7.8, 23.33], [0.95, 3.9, 25.03], [-8.27, 9.65, 25.48], [2.76, 3.63, 25.57], [2.72, 3.81, 27.3], [0.92, 4.01, 7.41], [0.92, 4.18, 9.07], [-2.77, 2.02, 9.28], [2.76, 3.89, 9.61], [-2.77, 3.9, 11.44], [-0.93, 1.88, 11.74], [-0.92, 3.61, 11.97], [-0.92, 3.77, 13.64], [0.92, 5.72, 14.23], [0.92, 5.55, 15.9], [-2.77, 3.82, 16.12], [-0.92, 1.95, 16.43], [-2.77, 1.95, 18.25], [2.77, 3.98, 18.56], [-0.92, 2.25, 18.78], [-0.92, 2.08, 20.44], [0.92, 4.04, 21.04], [0.94, 4.19, 22.69], [-2.76, 2.04, 22.95], [2.78, 3.9, 23.31], [-2.74, 3.9, 25.15], [-0.9, 1.88, 25.47], [-0.87, 3.64, 25.51], [-0.74, 3.94, 27.21], [-2.57, 4.34, 53.07], [-1.75, 7.37, 51.88], [-4.62, 6.46, 50.78], [-1.73, 7.43, 48.64], [-4.6, 6.53, 47.55], [-2.56, 4.33, 46.45], [-4.6, 6.56, 44.29], [-2.55, 4.37, 43.18], [-1.74, 7.37, 42.08], [-2.55, 4.4, 39.92], [-1.73, 7.4, 38.82], [-4.61, 6.5, 37.71], [-1.73, 7.43, 35.56], [-4.6, 6.53, 34.45], [-2.69, 4.33, 33.33], [-6.1, 5.24, 29.02], [-3.01, 4.12, 30.33], [-2.68, 5.61, 27.76], [-7.48, 5.64, 53.07], [-6.66, 8.67, 51.88], [-9.54, 7.76, 50.78], [-6.65, 8.73, 48.64], [-9.52, 7.83, 47.55], [-7.48, 5.63, 46.45], [-9.51, 7.86, 44.29], [-7.47, 5.67, 43.18], [-6.66, 8.67, 42.08], [-7.46, 5.7, 39.92], [-6.65, 8.7, 38.82], [-9.52, 7.8, 37.71], [-6.64, 8.73, 35.56], [-9.52, 7.83, 34.45], [-7.35, 5.61, 33.18], [-9.4, 7.88, 31.32], [-6.63, 8.91, 31.38], [-6.54, 9.48, 27.89], [2.35, 3.04, 53.07], [-0.52, 2.17, 51.88], [0.29, 5.16, 50.78], [-0.5, 2.23, 48.64], [0.32, 5.23, 47.55], [2.36, 3.03, 46.45], [0.32, 5.26, 44.29], [2.36, 3.07, 43.18], [-0.51, 2.16, 42.08], [2.37, 3.09, 39.92], [-0.5, 2.2, 38.82], [0.31, 5.2, 37.71], [-0.5, 2.23, 35.56], [0.32, 5.23, 34.45], [2.41, 3.01, 33.39], [-0.09, 5.18, 31.01], [-8.25, 10.49, 30.22], [-0.48, 1.98, 28.8]], "relaxed_positions_A": [[-6.45, 7.92, 7.41], [-6.45, 8.09, 9.07], [-6.46, 9.82, 9.28], [-4.61, 7.79, 9.61], [-10.14, 7.8, 11.44], [-4.61, 9.68, 11.74], [-8.3, 7.51, 11.97], [-8.3, 7.67, 13.64], [-6.45, 9.62, 14.23], [-6.45, 9.45, 15.9], [-10.14, 7.72, 16.12], [-4.61, 9.75, 16.43], [-6.45, 9.75, 18.25], [-4.61, 7.89, 18.56], [-8.3, 6.15, 18.78], [-8.3, 5.99, 20.44], [-6.45, 7.94, 21.04], [-6.44, 8.07, 22.7], [-6.44, 9.83, 22.93], [-4.61, 7.84, 23.28], [-10.13, 7.8, 25.07], [-4.63, 9.7, 25.58], [-8.29, 7.69, 25.58], [-8.36, 7.83, 27.37], [-2.77, 4.01, 7.41], [-2.77, 4.18, 9.07], [-2.77, 5.92, 9.28], [-0.93, 3.89, 9.61], [-2.77, 7.8, 11.44], [-0.93, 5.78, 11.74], [-4.61, 3.61, 11.97], [-4.61, 3.77, 13.64], [-2.77, 5.72, 14.23], [-2.77, 5.55, 15.9], [-2.77, 7.72, 16.12], [-0.92, 5.85, 16.43], [-2.77, 5.85, 18.25], [-0.92, 3.98, 18.56], [-0.92, 6.15, 18.78], [-0.92, 5.99, 20.44], [-2.77, 4.04, 21.04], [-2.74, 4.17, 22.7], [-2.74, 5.93, 22.92], [-0.9, 3.95, 23.31], [-2.77, 7.81, 25.03], [-0.88, 5.87, 25.49], [-4.61, 3.85, 25.51], [-4.75, 3.98, 27.25], [-2.77, 7.92, 7.41], [-2.77, 8.09, 9.07], [-6.46, 5.92, 9.28], [-4.61, 3.89, 9.61], [-6.46, 7.8, 11.44], [-4.61, 5.78, 11.74], [-4.61, 7.51, 11.97], [-4.61, 7.67, 13.64], [-6.45, 5.72, 14.23], [-6.45, 5.55, 15.9], [-6.45, 7.72, 16.12], [-4.61, 5.85, 16.43], [-6.45, 5.85, 18.25], [-4.61, 3.98, 18.56], [-4.61, 6.15, 18.78], [-4.61, 5.99, 20.44], [-2.77, 7.94, 21.04], [-2.77, 8.08, 22.7], [-6.45, 5.93, 22.93], [-4.59, 3.96, 23.29], [-6.42, 7.78, 25.13], [-4.57, 5.86, 25.44], [-4.59, 7.72, 25.6], [-4.56, 7.7, 27.35], [-10.14, 7.92, 7.41], [-10.14, 8.09, 9.07], [0.92, 2.02, 9.28], [-8.3, 7.79, 9.61], [0.92, 3.9, 11.44], [-8.3, 9.68, 11.74], [2.76, 3.61, 11.97], [2.77, 3.77, 13.64], [0.92, 1.82, 14.23], [0.92, 1.65, 15.9], [0.92, 3.82, 16.12], [-8.3, 9.75, 16.43], [0.92, 1.95, 18.25], [-8.3, 7.89, 18.56], [-8.3, 10.05, 18.78], [-8.3, 9.89, 20.44], [-10.14, 7.94, 21.04], [-10.12, 8.07, 22.7], [0.96, 2.03, 22.93], [-8.28, 7.84, 23.36], [0.96, 3.92, 25.1], [-8.26, 9.73, 25.5], [2.8, 3.77, 25.59], [2.84, 3.89, 27.31], [0.92, 4.01, 7.41], [0.92, 4.18, 9.07], [-2.77, 2.02, 9.28], [2.76, 3.89, 9.61], [-2.77, 3.9, 11.44], [-0.93, 1.88, 11.74], [-0.92, 3.61, 11.97], [-0.92, 3.77, 13.64], [0.92, 5.72, 14.23], [0.92, 5.55, 15.9], [-2.77, 3.82, 16.12], [-0.92, 1.95, 16.43], [-2.77, 1.95, 18.25], [2.77, 3.98, 18.56], [-0.92, 2.25, 18.78], [-0.92, 2.08, 20.44], [0.92, 4.04, 21.04], [0.95, 4.17, 22.7], [-2.74, 2.03, 22.93], [2.78, 3.95, 23.29], [-2.73, 3.92, 25.13], [-0.91, 1.96, 25.47], [-0.88, 3.79, 25.57], [-0.89, 3.9, 27.3], [-4.79, 4.22, 52.61], [-3.96, 7.25, 51.42], [-6.84, 6.34, 50.32], [-3.95, 7.31, 48.18], [-6.82, 6.42, 47.09], [-4.78, 4.21, 45.99], [-6.82, 6.44, 43.83], [-4.77, 4.25, 42.72], [-3.96, 7.25, 41.62], [-4.77, 4.28, 39.47], [-3.95, 7.28, 38.36], [-6.83, 6.38, 37.26], [-3.95, 7.31, 35.1], [-6.82, 6.42, 33.99], [-4.83, 4.31, 32.75], [-6.26, 5.6, 28.72], [-4.07, 3.53, 29.87], [-2.74, 5.78, 27.79], [-9.7, 5.53, 52.61], [-8.88, 8.55, 51.42], [-11.76, 7.65, 50.32], [-8.87, 8.61, 48.18], [-11.74, 7.72, 47.09], [-9.69, 5.52, 45.99], [-11.73, 7.75, 43.83], [-9.69, 5.55, 42.72], [-8.88, 8.55, 41.62], [-9.68, 5.58, 39.47], [-8.87, 8.58, 38.36], [-11.74, 7.68, 37.26], [-8.86, 8.61, 35.1], [-11.74, 7.72, 33.99], [-9.63, 5.43, 33.29], [-11.06, 6.84, 30.83], [-7.73, 7.32, 31.75], [-6.41, 9.68, 27.7], [0.13, 2.92, 52.61], [-2.74, 2.05, 51.42], [-1.93, 5.04, 50.32], [-2.72, 2.11, 48.18], [-1.9, 5.11, 47.09], [0.14, 2.91, 45.99], [-1.9, 5.14, 43.83], [0.14, 2.95, 42.72], [-2.73, 2.05, 41.62], [0.15, 2.98, 39.47], [-2.72, 2.08, 38.36], [-1.91, 5.08, 37.26], [-2.72, 2.11, 35.1], [-1.9, 5.11, 33.99], [0.23, 2.77, 32.99], [-1.64, 4.94, 30.97], [-8.31, 7.83, 29.39], [-2.68, 1.87, 27.73]], "largest_force_eV_per_A": 0.505}, "notes_on_the_results": {"warnings": ["The joined cell has next to no gap in r²SCAN, so the offsets depend on how the states there are filled.", "The joined cell has rearranged, moving an atom of Pt in K₂Pt by 3.9 Å, and another search could end elsewhere.", "The crystals have begun to react or mix, and the values include that. These atoms have lost at least half of their shortest bonds to their own crystal, and are bonded to the other: 1 K of K₂Pt (from Pt to O).", "Relaxation hadn't settled in the joined cell (0.51 eV/Å)."]}, "run_times": ["structure search with the learned potential PET-MAD and D3 (174 atoms): 432 s on 16 vCPUs (Intel Xeon).", "r²SCAN+rVV10 potentials and edges of a bulk crystal in our DFT code, 2 runs (3 to 16 atoms): 6 to 7 s each on 16 vCPUs (AMD EPYC).", "HSE06 band edges of a bulk crystal in our DFT code, 2 runs (3 to 16 atoms): 7 to 13 s each on 16 vCPUs (AMD EPYC, Intel Xeon).", "r²SCAN+rVV10 relaxation of a slab in our DFT code, 5 runs (54 to 174 atoms): 74 to 4,195 s each on 16 vCPUs (AMD EPYC, Intel Xeon).", "r²SCAN+rVV10 single point of a slab in our DFT code, 3 runs (54 to 174 atoms): 77 to 399 s each on 16 vCPUs (Intel Xeon)."]}